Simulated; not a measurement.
{"material": "Pm-3n V₃Ge(111) on R-3 CrGeTe₃(0001)", "family": "metals on semiconductors and insulators", "design": {"substrate": "CrGeTe3", "film": "V3Ge", "fit": 1}, "method": "One abrupt interface between two stoichiometric slabs in vacuum, at 0 K, with the film strained to the substrate. Indices are on the axes of each space group's standard setting. Each crystal was relaxed beforehand in r²SCAN+rVV10 in VASP. The learned potential PET-MAD ranked its faces and endings, and with D3 chose the arrangement, and but for magnetic metals and some other magnets set the film's thinning and inner displacements and each slab's far face, which DFT holds as they are. r²SCAN+rVV10 in our DFT code (PAW, 480 eV, dipole correction) relaxed up to 6 Å on each side of the interface, and the same atoms of each slab alone, for up to three pairs of endings. The values are those of the pair with the highest work of separation less the cost of its two cuts, which is the potential's less what the bare slabs gain in DFT. Band edges are those of the unstrained bulk crystals in HSE06, plus any spin–orbit shift, lined up by the atoms' potentials in each slab's middle, and followed to the interface along any field there. The spin–orbit shifts of CrGeTe₃ are HSE06's own, on that build. They're how far the whole zone's edges move, against the mean potential, when the coupling is turned on.", "check_against_measurements": {"summary": "The barriers were compared with published measurements on 249 pairs, whatever face was measured and with a pair's two barriers related by its measured gap, and were 0.45 eV off for electrons and 0.53 for holes (root mean square), with the largest misses on wide gaps. Their differences between two substrates under one metal beat predicting none, though for electrons only narrowly without the gaps of over 5 eV, but those between two metals on one substrate didn't: they were 0.44 eV off against 0.38, though 70% of those measured at 0.2 eV or more had the right sign. The works were compared with those of 62 pairs, mostly from liquid drops on ceramics or glass and then raised by 28% (the median by which the solid metals' calculated surface energies exceed their liquids' measured surface tensions), and were 0.76 J/m² too high on average, most of all on nitrides, SiC and diamond, and their differences were worse than predicting none (1.04 against 0.54 J/m²). The dipole is unchecked. Where two metals' barriers were calculated to differ by 0.65 eV or more, the measured difference was typically a third of that, so a ranking of metals is the calculation's, and may not hold in real contacts. The 25 electron barriers that were calculated at 0.6 eV or less, with 1.5 eV or more for holes, were 0.5 eV too low on average. About a fifth of the library was added after this comparison: most of its magnets, ordered alloys and semimetals, every crystal of over 24 atoms, and those with Pr, Nd or a noble gas. Eleven electron barriers with those metals, seven of them Cr's, were then 0.77 eV off, or 0.43 without Cr on BN, which was 2.2 eV too low. Three more were stopped unfinished.", "properties": {"electron barrier": {"bar": "missed, with an error in a change of substrate of 0.63 eV, against a bar of 0.40 and 1.31 for predicting no change", "least_change_taken_as_resolved": "0.65 eV"}, "hole barrier": {"bar": "missed, with an error in a change of substrate of 0.80 eV, against a bar of 0.40 and 1.71 for predicting no change", "least_change_taken_as_resolved": "0.8 eV"}}, "failed": {"a barrier's change between two metals on one substrate": "an error of 0.44 eV, against a bar of 0.40 and 0.38 for predicting no change", "work of separation": "an error in a change of 1.04 J/m², against a bar of 0.45 and 0.54 for predicting no change"}}, "known_limit": "Against measurements of liquid metals on crystals with a gap, this method's works of separation did worse than predicting no change. They are those of ideal, clean faces, and can be many times the measured ones, above all on diamond, SiC and nitrides. Our DFT code often warns that a k-mesh, which is shifted off Γ, lacks the crystal's symmetry. For 107 bulk crystals with that warning, the HSE06 gaps were within 0.1 eV of VASP's. Its effect on the slabs is untested.", "warnings": ["HSE06 can miss a magnet's gap by over 1 eV. It makes those of iron(III)'s and chromium(III)'s oxides too wide, and those of manganese(II)'s compounds too narrow.", "Nothing tests how far the two crystals would react in time, or whether this interface could be grown. Other faces, endings or oxygen contents can give very different values."], "caution": "Some of these results are doubtful; see the notes after them.", "substrate": {"formula": "CrGeTe3", "space_group": "R-3", "lattice_lengths_A": [6.875, 6.875, 20.793], "face": "(0001)", "cells_in_the_ending": 1, "outer_planes_before_relaxing": "Te₃, Ge at 0.5 Å, Cr₂ at 1.7 Å, Ge at 2.9 Å", "on_the_relaxed_bare_face": "each element's outermost atom lies at a depth of 0.0 Å for Te, 0.5 Å for Ge and 1.7 Å for Cr", "hse06_gap_eV": 0.55, "r2scan_rvv10_gap_without_spin_orbit_coupling_eV": 0.65, "spin_orbit_coupling_included": true, "bare_ionisation_energy_eV": 5.11, "bare_electron_affinity_eV": 4.56}, "film": {"formula": "V3Ge", "space_group": "Pm-3n", "lattice_lengths_A": [4.73, 4.73, 4.73], "face": "(111)", "cells_in_the_ending": 1, "outer_planes_before_relaxing": "V₃, Ge at 0.7 Å, V₃ at 1.4 Å, Ge at 2.0 Å", "on_the_relaxed_bare_face": "each element's outermost atom lies at a depth of 0.0 Å for V and 0.5 Å for Ge", "note": "The lattice lengths are the unstrained crystal's, and the bare levels the strained film's.", "bare_work_function_eV": null}, "fit": "1 cell of V₃Ge(111) on 1 of CrGeTe₃(0001), with [10-1] along [2-1-10], in 40.9 Å² and 76 atoms; the film is strained by +2.8% and +2.8% in the plane and −2.5% along its normal", "values": {"electron_barrier_eV": 0.23, "hole_barrier_eV": 0.32, "work_of_separation_J_per_m2": null, "shortest_distance_across_A": 2.58, "interface_dipole_eV": null}, "standard_errors": {}, "definitions": {"electron_barrier_eV": "The substrate's conduction edge less the Fermi level.", "hole_barrier_eV": "The Fermi level less the substrate's valence edge.", "work_of_separation_J_per_m2": "The energy to part the interface into two relaxed slabs, with the film still strained.", "shortest_distance_across_A": "The shortest distance between an atom of the substrate and one of the film.", "interface_dipole_eV": "How far joining raises the film's levels against the substrate's, from where a common vacuum level puts them."}, "search": ["CrGeTe₃ ends, before relaxing and in one cell of its face, in Te₃, Ge at 0.5 Å, Cr₂ at 1.7 Å, Ge at 2.9 Å", "V₃Ge ends, before relaxing and in one cell of its face, in V₃, Ge at 0.7 Å, V₃ at 1.4 Å, Ge at 2.0 Å", "the potential has no spin, and was given Al in place of Cr", "in the search, magnetic CrGeTe₃ kept its bulk's structure throughout"], "other_endings": null, "bonding": "shortest distance across 2.58 Å (V–Ge, the film's atom first); contacts within 1.17 times their covalent radii and 0.7 Å of both atoms' shortest: V–Ge 7.3 per nm² at 2.58 Å, V–Te 29.3 per nm² at 2.76–2.91 Å", "magnetism": ["bulk CrGeTe₃ is ferromagnetic, with 3.3 µB on Cr and 3.0 µB for each formula unit, which came lowest from 8 collinear starts in VASP's r²SCAN before it was relaxed, though another nearly ties with it; longer and non-collinear orders weren't tried, and the real crystal's may differ", "in our DFT code's spheres, which differ from VASP's, its magnetic atoms nearest the interface have 3.5 to 3.6 µB on Cr, against 3.2 µB on Cr at the bare face; inside the slab they have 3.2 µB on Cr", "CrGeTe₃'s spin–orbit shifts are for one arbitrary direction of its spins", "with spins started as in the bulk, the joined cell has 24.5 µB, and its parts 24.0"], "moments_of_the_structures_atoms_bohr_magnetons": [-0.09, -0.09, -0.09, 0.03, 3.2, 3.19, 0.03, -0.09, -0.09, -0.09, -0.09, -0.09, -0.09, 0.03, 3.2, 3.2, 0.03, -0.09, -0.09, -0.09, -0.09, -0.09, -0.09, 0.03, 3.21, 3.21, 0.03, -0.09, -0.09, -0.09, -0.09, -0.09, -0.09, 0.04, 3.48, 3.58, 0.02, -0.05, -0.05, -0.05, 0.01, -1.38, 1.48, -1.32, 0.0, 0.1, -0.34, 0.65, 0.0, 0.24, 0.44, -0.51, -0.0, -0.03, -0.18, 0.08, -0.0, 0.08, -0.08, -0.05, 0.0, 0.07, 0.07, -0.09, 0.0, -0.09, -0.17, 0.25, -0.0, 0.0, -0.08, -0.5, -0.01, -0.44, 0.5, 0.75], "structure": {"cell_A": [[6.875, 0.0, 0.0], [3.438, 5.954, 0.0], [0.0, 0.0, 50.4]], "symbols": "Te Te Te Ge Cr Cr Ge Te Te Te Te Te Te Ge Cr Cr Ge Te Te Te Te Te Te Ge Cr Cr Ge Te Te Te Te Te Te Ge Cr Cr Ge Te Te Te Ge V V V Ge V V V Ge V V V Ge V V V Ge V V V Ge V V V Ge V V V Ge V V V Ge V V V", "substrate_atoms": 40, "positions_from_the_learned_potential_A": [[2.15, 0.2, 6.77], [5.62, 1.76, 6.77], [2.54, 3.99, 6.77], [6.88, 3.97, 7.3], [3.44, 1.98, 8.47], [6.88, 0.0, 8.52], [6.88, 3.97, 9.69], [1.29, 1.78, 10.22], [4.69, 0.22, 10.22], [4.34, 3.95, 10.22], [9.03, 4.17, 13.7], [5.62, 5.73, 13.7], [5.97, 2.0, 13.7], [3.44, 1.98, 14.24], [3.44, 5.95, 15.4], [6.88, 3.97, 15.45], [3.44, 1.98, 16.62], [8.16, 5.75, 17.15], [4.69, 4.19, 17.15], [7.78, 1.96, 17.15], [5.59, 2.19, 20.63], [2.19, 3.75, 20.63], [2.54, 0.02, 20.63], [3.44, 5.95, 21.17], [6.88, 3.97, 22.34], [3.44, 1.98, 22.38], [3.44, 5.95, 23.55], [4.72, 3.77, 24.08], [8.13, 2.21, 24.08], [7.78, 5.93, 24.08], [2.15, 0.2, 27.56], [5.62, 1.76, 27.56], [2.54, 3.99, 27.56], [6.88, 3.97, 28.1], [3.44, 1.98, 29.27], [6.88, 0.0, 29.31], [6.88, 3.97, 30.48], [1.29, 1.78, 31.01], [4.69, 0.22, 31.01], [4.34, 3.95, 31.01], [3.43, 2.0, 43.63], [9.39, 4.51, 42.95], [5.15, 5.9, 42.95], [6.06, 1.52, 42.95], [6.87, 3.97, 42.35], [4.23, 3.57, 41.79], [1.66, 1.89, 41.79], [4.4, 0.51, 41.79], [6.87, 0.01, 40.99], [5.97, 2.44, 40.45], [8.65, 3.96, 40.44], [5.99, 5.52, 40.44], [3.43, 1.99, 39.77], [7.75, 1.53, 39.09], [5.11, 0.01, 39.08], [4.31, 4.43, 39.09], [6.87, 3.97, 38.46], [2.56, 0.47, 37.79], [5.18, 1.99, 37.79], [2.56, 3.5, 37.79], [6.87, 0.0, 37.09], [7.73, 5.51, 36.46], [5.11, 3.95, 36.46], [7.77, 2.46, 36.46], [3.43, 1.99, 35.79], [2.54, 4.36, 35.15], [1.82, 0.02, 35.15], [5.94, 1.58, 35.15], [6.87, 3.97, 34.5], [4.35, 3.46, 33.76], [1.7, 2.05, 33.76], [4.25, 0.46, 33.76], [6.87, 0.0, 33.47], [6.09, 2.4, 32.58], [8.63, 4.08, 32.58], [5.9, 5.45, 32.58]], "relaxed_positions_A": [[2.15, 0.2, 6.77], [5.62, 1.76, 6.77], [2.54, 3.99, 6.77], [6.88, 3.97, 7.3], [3.44, 1.98, 8.47], [6.88, 0.0, 8.52], [6.88, 3.97, 9.69], [1.29, 1.78, 10.22], [4.69, 0.22, 10.22], [4.34, 3.95, 10.22], [9.03, 4.17, 13.7], [5.62, 5.73, 13.7], [5.97, 2.0, 13.7], [3.44, 1.98, 14.24], [3.44, 5.95, 15.4], [6.88, 3.97, 15.45], [3.44, 1.98, 16.62], [8.16, 5.75, 17.15], [4.69, 4.19, 17.15], [7.78, 1.96, 17.15], [5.59, 2.19, 20.63], [2.19, 3.75, 20.63], [2.54, 0.02, 20.63], [3.44, 5.95, 21.17], [6.88, 3.97, 22.34], [3.44, 1.98, 22.38], [3.44, 5.95, 23.55], [4.72, 3.77, 24.08], [8.13, 2.21, 24.08], [7.78, 5.93, 24.08], [2.16, 0.13, 27.49], [5.68, 1.8, 27.5], [2.47, 4.01, 27.49], [6.87, 3.97, 28.23], [3.43, 1.98, 29.06], [6.88, -0.0, 29.22], [6.88, 3.97, 30.66], [1.48, 1.61, 31.06], [4.72, 0.47, 31.06], [4.09, 3.86, 31.06], [3.43, 2.0, 43.65], [9.39, 4.51, 42.97], [5.16, 5.9, 42.97], [6.06, 1.53, 42.97], [6.87, 3.98, 42.37], [4.23, 3.57, 41.81], [1.66, 1.89, 41.81], [4.4, 0.51, 41.81], [6.87, 0.01, 41.02], [5.97, 2.44, 40.47], [8.65, 3.97, 40.47], [5.99, 5.52, 40.47], [3.43, 1.99, 39.8], [7.76, 1.53, 39.11], [5.11, 0.01, 39.11], [4.31, 4.43, 39.11], [6.87, 3.98, 38.48], [2.56, 0.48, 37.81], [5.18, 1.99, 37.81], [2.56, 3.5, 37.81], [6.87, 0.01, 37.12], [7.74, 5.51, 36.47], [5.11, 3.96, 36.47], [7.76, 2.46, 36.47], [3.44, 1.99, 35.82], [2.53, 4.36, 35.16], [1.83, 0.01, 35.15], [5.95, 1.59, 35.15], [6.87, 3.98, 34.5], [4.35, 3.48, 33.79], [1.69, 2.04, 33.79], [4.26, 0.46, 33.79], [6.87, 0.01, 33.48], [6.11, 2.38, 32.53], [8.64, 4.1, 32.53], [5.87, 5.44, 32.53]], "largest_force_eV_per_A": 0.045}, "notes_on_the_results": {"warnings": ["V₃Ge is taken to have no magnetic order, and so has no spin as a bare slab, whether or not r²SCAN would give it a moment.", "The comparison with measurements had no search of the whole zone, and took every spin–orbit shift from r²SCAN, so it doesn't test how the edges of CrGeTe₃ are found here."], "why_null": "Values of bare_work_function_eV, work_of_separation_J_per_m2, interface_dipole_eV and other_endings that aren't known to be sound are left out."}, "run_times": ["structure search with the learned potential PET-MAD and D3 (76 atoms): 172 s on 16 vCPUs (AMD EPYC).", "r²SCAN+rVV10 potentials and edges of a bulk crystal in our DFT code (10 atoms): 16 s on 16 vCPUs (AMD EPYC).", "HSE06 band edges of a bulk crystal in our DFT code (10 atoms): 57 s on 16 vCPUs (Intel Xeon).", "r²SCAN+rVV10 relaxation of a slab in our DFT code, 6 runs (36 to 76 atoms): 64 to 3,806 s each on 16 vCPUs (AMD EPYC, Intel Xeon).", "r²SCAN+rVV10 single point of a slab in our DFT code, 2 runs (76 atoms): 594 to 649 s each on 60 vCPUs (AMD EPYC).", "r²SCAN+rVV10 single point of a slab in our DFT code, 3 runs (36 to 40 atoms): 41 to 76 s each on 16 vCPUs (AMD EPYC, Intel Xeon).", "HSE06 band edges of CrGeTe₃, at listed points and over the zone, in our DFT code (10 atoms): 70 s on 16 vCPUs (AMD EPYC).", "HSE06 band edges of CrGeTe₃ over the zone, without and with spin–orbit coupling, each started from r²SCAN, in our DFT code (10 atoms): 4,321 s on 16 vCPUs (Intel Xeon)."]}